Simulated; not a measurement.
{"property": "nucleation of a metal on a surface: a small cluster, flat against heaped", "metal": "Ir", "atoms": 5, "substrate": "bare monoclinic HfO₂(-111)", "series": ["Ir clusters on bare monoclinic HfO₂(-111), by the number of atoms", "Clusters of 5 atoms on bare monoclinic HfO₂(-111), by the metal", "Clusters of 5 Ir atoms, by the substrate"], "slab": "The slab was cut from the bulk crystal, with 3 trilayers, of which the lowest is held. Its back is bare and relaxed. Its cell has 108 atoms.", "method": "Plane-wave PAW DFT, with a dipole correction, a 2×2 k-mesh and 0.03 eV of Gaussian smearing, from which the energies are extrapolated to none. r²SCAN+rVV10 (cutoff 570 eV) chose the structures. PBEsol (510 eV) and rev-vdW-DF2 (510 eV) relaxed those again wherever they give a value, with no wider search. All are on r²SCAN+rVV10's lattice. In the DFT code each final energy had a search for lower electronic states with collinear spins, which doesn't try every magnetic order. There is no spin–orbit, zero-point or thermal term, and no vibrations were calculated. The free atom is in each method's lowest state, which needn't be the real atom's.", "search": "The learned potentials PET-MAD-S v1.6.0 and PET-OMat-S v1.0.0 (with D3) and a third one relaxed 530 random, grown and altered starts, and any that split or came within 4.3 Å of its periodic image was dropped. r²SCAN+rVV10 at 450 eV on a 1×1 k-mesh shifted off Γ began to relax 25 of their low structures, and went on with 6, of which 2 had the full settings. A potential also chose some of the relaxations' steps, but every structure here ends on DFT's own forces (at most 0.06 eV/Å, or 0.08 in the other relaxed methods). In rev-vdW-DF2 the lone adatom is a lower one, at another site or spin than the one that is printed, from a separate search for its diffusion in the same cell. The clusters had no such search, so that is left out of the agreement on the binding's sign.", "definitions": "A cluster is heaped if an atom sits on top of others, or stands over 1.2 Å above one and clearly further from the slab, so an upright one counts. Any other is called flat, and can be tilted, puckered or even three-dimensional. Either may be a saddle. One under which a bond of the slab has parted counts apart, as reacted. Reactions, alloying and defects weren't searched for. But for their difference, the energies are of the lower of flat and heaped, and a positive binding is a gain.", "known_errors": "This method missed our own marks against measurements. In r²SCAN+rVV10, dimers' binding on metals had a median error of 47% (0.09 eV; always guessing the measured median gives 34%), too strong in 6 of 14, with the right sign in 10 of 11 changes over 0.1 eV. Lone atoms' binding, nearly all on metals, had a median error of 26% (0.53 eV; always guessing the measured median gives 15%), too strong in 21 of 26, with the right sign in 48 of 62 changes over 0.1 eV. Whether the flat cluster of six is the lower gave the observed wetting in 50 of 59 pairs, and wrongly said 'wets' in 9 and 'does not wet' in 0, while guessing that metals alone are wetted gets 50. No nitride, silica or passivated face was among these. A search of twice the effort from another seed, on 25 random pairs of this sort, ended over 0.1 eV lower for 8 of 129 structures and as much higher for 1 (by at most 1.2 eV, or 11% of that one's binding against free atoms). It found 6 forms that the first hadn't, and missed 3. With a denser mesh (and a metal one layer thicker) or a wider sheet, the binding per atom of 12 clusters of four against free atoms moved by at most 0.09 eV (2%). Heaped less flat moved by at most 0.11 eV (10% of its mean size), but for one case whose new search missed the lowest heap, by 2.0 eV.", "doubts": ["Some of these results are doubtful; see the notes after them."], "note": "Its flat form's atoms differ in height by 0.9 Å, so that form isn't a level layer.", "energies_eV": {"heaped less flat, for the whole cluster (positive if flat is lower)": {"r²SCAN+rVV10": -0.53, "PBEsol": -0.85, "rev-vdW-DF2": -0.69}, "binding per atom, against lone adatoms": {"r²SCAN+rVV10": 2.09, "PBEsol": 2.29, "rev-vdW-DF2": 2.15}, "binding of the last atom, against a lone adatom": {"r²SCAN+rVV10": 2.75, "PBEsol": 2.86, "rev-vdW-DF2": 2.78}, "energy per atom over the bulk metal": {"r²SCAN+rVV10": 2.49, "PBEsol": 2.57, "rev-vdW-DF2": 2.44}, "binding per atom, against free atoms": {"r²SCAN+rVV10": 5.08, "PBEsol": 5.8, "rev-vdW-DF2": 5.27}, "binding against two clusters, of 3 and 2 atoms": {"r²SCAN+rVV10": 2.89, "PBEsol": 3.11, "rev-vdW-DF2": 2.93}}, "agreement_on_the_sign": {"heaped less flat, for the whole cluster (positive if flat is lower)": "all 3 methods agree", "binding per atom, against lone adatoms": "all 2 methods agree"}, "structures_in_r²SCAN+rVV10": {"surface_cell_ang": [[11.87, 0.0], [-4.94, 11.03]], "flat": {"shape": "planar", "raised_atoms": 0, "distances_between_neighbours_ang": [2.36, 2.36, 2.38, 2.38, 2.4, 2.56], "each_atom's_nearest_in_the_slab_ang": ["O 1.97", "O 1.97", "Hf 2.98, O 3.02", "O 1.94", "Hf 2.87, O 3.11, Hf 3.22, O 3.28"], "heights_over_the_clean_slab's_highest_atom_but_H_ang": [1.11, 1.26, 1.93, 1.02, 1.3], "largest_move_of_a_slab_atom_but_H_ang": 0.64, "bader_charge_e": -0.17, "atoms'_Hirshfeld_moments_muB": [0.9, 0.9, 1.4, 0.6, 1.0], "moment_of_the_cell_muB": 5.0, "highest_filled_and_lowest_empty_level_on_the_mesh_from_the_vacuum_eV": [-4.99, -4.34], "binding_within_the_cluster_lifted_off_and_frozen_eV": 17.38, "binding_of_that_frozen_cluster_to_the_slab_eV": 7.51, "distance_to_its_periodic_image_ang": 8.6, "atoms_from_its_middle_ang": ["Ir 0.99 -0.97 -0.22", "Ir -0.35 2.14 -0.07", "Ir 1.69 1.15 0.61", "Ir -0.96 -2.34 -0.30", "Ir -1.37 0.01 -0.02"], "nearest_slab_atoms_ang": ["O -1.87 -3.77 -1.25", "O 2.08 -1.29 -1.82", "O -1.19 3.50 -1.22", "Hf -0.38 -0.71 -2.62", "Hf -0.05 2.67 -2.86", "O 1.81 2.78 -1.93", "Hf 2.90 0.86 -2.10", "O -2.28 -1.34 -2.87", "O -1.43 1.14 -2.92", "O 0.28 -2.68 -3.24", "Hf -3.35 0.50 -2.52", "Hf -3.48 -2.89 -2.31"]}, "heaped": {"shape": "three-dimensional", "raised_atoms": 1, "distances_between_neighbours_ang": [2.45, 2.45, 2.48, 2.49, 2.51, 2.54, 2.56, 2.57], "each_atom's_nearest_in_the_slab_ang": ["O 2.12", "O 2.12, O 2.28", "O 2.01", "O 2.20", "Hf 4.24"], "heights_over_the_clean_slab's_highest_atom_but_H_ang": [1.0, 0.66, 1.21, 1.22, 2.73], "largest_move_of_a_slab_atom_but_H_ang": 0.65, "bader_charge_e": -0.06, "atoms'_Hirshfeld_moments_muB": [0.7, 0.4, 0.9, 0.8, -0.1], "moment_of_the_cell_muB": 3.0, "highest_filled_and_lowest_empty_level_on_the_mesh_from_the_vacuum_eV": [-4.63, -3.84], "binding_within_the_cluster_lifted_off_and_frozen_eV": 17.29, "binding_of_that_frozen_cluster_to_the_slab_eV": 8.13, "distance_to_its_periodic_image_ang": 8.2, "atoms_from_its_middle_ang": ["Ir 1.83 -0.08 -0.36", "Ir -0.05 1.62 -0.70", "Ir -0.03 -1.75 -0.16", "Ir -1.84 -0.10 -0.14", "Ir 0.08 0.31 1.37"], "nearest_slab_atoms_ang": ["O -0.51 -3.32 -1.31", "O 3.14 -0.79 -1.88", "O -0.05 3.65 -1.32", "O -3.32 -0.64 -1.67", "O -0.23 1.60 -2.98", "Hf 0.88 -0.30 -2.75", "Hf -2.16 1.00 -2.57", "Hf 1.22 3.12 -2.90", "O -1.06 -0.88 -2.93", "Hf -2.17 -2.45 -2.28", "Hf 4.07 1.18 -2.19", "O -2.73 3.06 -1.96"]}}, "lone_adatom": {"binding_against_the_free_atom_eV": {"r²SCAN+rVV10": 3.0, "PBEsol": 3.51, "rev-vdW-DF2": 3.12}, "in_r²SCAN+rVV10": {"each_atom's_nearest_in_the_slab_ang": ["O 1.99, O 2.19"], "heights_over_the_clean_slab's_highest_atom_but_H_ang": [0.43], "largest_move_of_a_slab_atom_but_H_ang": 0.43, "bader_charge_e": -0.08, "atoms'_Hirshfeld_moments_muB": [0.7], "moment_of_the_cell_muB": 1.0, "highest_filled_and_lowest_empty_level_on_the_mesh_from_the_vacuum_eV": [-5.19, -3.68]}}, "free_atom's_unpaired_electrons": {"r²SCAN+rVV10": 3.0, "PBEsol": 3.0, "rev-vdW-DF2": 3.0, "HSE06+D3(BJ)": 3.0}, "bulk_metal_cohesive_energy_eV": {"r²SCAN+rVV10": 7.58, "PBEsol": 8.38, "rev-vdW-DF2": 7.71}, "clean_slab_in_r²SCAN+rVV10": {"band_edges_from_the_vacuum_on_a_2x2_mesh_through_Gamma_eV": [-6.84, -2.35]}, "other_runs": "Those of the lone adatom, the clean slab and the other references are in this pair's record of two atoms, and each smaller cluster's in its own.", "notes_on_the_results": {"doubts": ["With 1, 2 and 3 Ir a reacted structure lies lower in r²SCAN+rVV10, so the intact ones that the energies use are only metastable."]}, "run_times": ["relaxations with a learned potential, and not DFT, 5 runs (113 atoms): 2 to 28 s each on one shared H100.", "search for a cluster's structures on the learned potential PET-MAD-S v1.6.0 (113 atoms): 957 s on 8 vCPUs (AMD EPYC).", "search for a cluster's structures on the learned potential PET-OMat-S v1.0.0 (113 atoms): 1,298 s on 8 vCPUs (AMD EPYC).", "r²SCAN+rVV10 points of a first look at a cluster, in the DFT code, 12 runs (113 atoms): 280 to 1,560 s each on 8 vCPUs (AMD EPYC, Intel Xeon).", "r²SCAN+rVV10 points of a first look at a cluster (first steps chosen on PET-MAD-S v1.6.0, corrected to them), in the DFT code, 7 runs (113 atoms): 294 to 1,313 s each on 8 vCPUs (AMD EPYC, Intel Xeon).", "r²SCAN+rVV10 points of a first look at a cluster (first steps chosen on PET-OMat-S v1.0.0, corrected to them), in the DFT code, 6 runs (113 atoms): 364 to 1,307 s each on 8 vCPUs (AMD EPYC, Intel Xeon).", "r²SCAN+rVV10 points that relax a cluster (first steps chosen on PET-OMat-S v1.0.0, corrected to them), in the DFT code, 2 runs (113 atoms): 178 to 1,076 s each on 8 vCPUs (AMD EPYC).", "r²SCAN+rVV10 points that relax a cluster, in the DFT code, 3 runs (113 atoms): 265 to 486 s each on 8 vCPUs (AMD EPYC, Intel Xeon).", "r²SCAN+rVV10 points that relax a cluster (first steps chosen on PET-MAD-S v1.6.0, corrected to them), in the DFT code (113 atoms): 445 s on 8 vCPUs (AMD EPYC).", "r²SCAN+rVV10 points that relax a cluster, with the search for lower states (first steps chosen on PET-OMat-S v1.0.0, corrected to them), in the DFT code (113 atoms): 2,670 s on 16 vCPUs (Intel Xeon).", "r²SCAN+rVV10 points that relax a cluster, with the search for lower states, in the DFT code (113 atoms): 2,893 s on 16 vCPUs (Intel Xeon).", "PBEsol points that relax a cluster, with the search for lower states (first steps chosen on PET-OMat-S v1.0.0, corrected to them), in the DFT code (113 atoms): 915 s on 16 vCPUs (Intel Xeon).", "rev-vdW-DF2 points that relax a cluster, with the search for lower states (first steps chosen on PET-OMat-S v1.0.0, corrected to them), in the DFT code (113 atoms): 670 s on 16 vCPUs (AMD EPYC).", "r²SCAN+rVV10 single points of a cluster lifted off its slab, with the search for lower states, in the DFT code, 2 runs (5 atoms): 541 to 722 s each on 8 vCPUs (AMD EPYC, Intel Xeon).", "PBEsol points that relax a cluster, with the search for lower states, in the DFT code (113 atoms): 1,174 s on 16 vCPUs (Intel Xeon).", "rev-vdW-DF2 points that relax a cluster, with the search for lower states, in the DFT code (113 atoms): 739 s on 16 vCPUs (AMD EPYC)."]}